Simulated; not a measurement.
{"material": "amorphous Si₅₀Ta₄₄Ti₆ oxynitride with 10% N", "family": "silicate, aluminate and oxynitride glasses", "design": {"Al": 0, "Mg": 0, "Sr": 0, "La": 0, "Y": 0, "Sc": 0, "Ta": 44, "Ti": 6, "nitrogen": 10}, "nominal_atomic_percent": {"Si": 16.05, "Ta": 14.13, "Ti": 1.93, "O": 61.1, "N": 6.79}, "method": "One small cell of this glass, which a learned potential quenched from the melt. r²SCAN in the DFT code relaxed the atoms without spin, in a cell whose volume the potential had set, and HSE06 was run on the result. A gap lies between a cell's highest filled and lowest empty levels at Γ, so tail and defect states count. The formation energy is from the elements' crystals and O₂ and N₂ molecules, with no correction. The quench is many orders of magnitude faster than any real melt's, and the glass has no hydrogen or pores, so a deposited film may be denser or lighter. This composition may crystallise, unmix or lose nitrogen when it is really melted.", "check_against_measurements": "None of these values has been checked against measurements.", "atoms_in_the_cell": {"N": 5, "O": 50, "Si": 13, "Ta": 11, "Ti": 2}, "shows_crystalline_order": false, "formation_energy_ev_per_atom": -2.749, "r2scan_gap_ev": 3.613, "hse06_gap_ev": 4.557, "relaxation": {"converged": true, "steps": 11, "energy_change_ev": -0.324, "largest_force_left_ev_per_angstrom": 0.027}, "structure_from_the_learned_potential": {"cubic_cell_side_angstrom": 10.773, "positions_angstrom": {"N": [[0.312, 7.29, 8.758], [5.687, 2.011, 9.765], [4.389, 7.524, 4.581], [0.545, 3.748, 10.046], [9.606, 5.534, 6.364]], "O": [[2.927, 8.029, 9.743], [2.891, 3.611, 4.293], [8.887, 7.973, 1.341], [1.66, 1.403, 7.968], [8.856, 2.288, 0.844], [1.509, 4.007, 2.133], [8.408, 3.936, 9.317], [9.27, 5.245, 0.99], [5.147, 9.37, 2.558], [4.108, 4.64, 0.601], [4.08, 0.201, 5.764], [9.47, 10.66, 1.603], [4.692, 7.032, 7.324], [8.58, 0.249, 9.973], [8.069, 6.397, 8.524], [4.632, 5.096, 5.63], [8.686, 8.995, 8.214], [9.734, 0.295, 4.815], [4.884, 1.043, 2.788], [7.007, 0.616, 4.952], [8.001, 3.176, 4.841], [2.129, 6.062, 3.681], [8.298, 0.713, 7.382], [1.852, 8.582, 4.44], [1.302, 10.756, 5.848], [6.793, 6.555, 5.627], [2.877, 2.901, 10.28], [7.001, 0.365, 1.424], [4.44, 6.867, 1.964], [6.575, 5.483, 1.182], [5.192, 2.689, 5.026], [4.782, 10.578, 0.258], [2.275, 6.648, 6.203], [3.931, 0.222, 8.607], [7.126, 4.338, 7.063], [9.958, 2.749, 6.386], [10.137, 8.336, 6.071], [5.07, 4.516, 3.092], [2.559, 8.921, 7.437], [6.751, 7.434, 3.024], [10.386, 8.903, 3.219], [2.579, 5.478, 9.168], [0.438, 9.05, 0.655], [5.937, 4.952, 9.286], [6.391, 10.256, 8.849], [8.515, 5.589, 3.63], [1.35, 6.264, 0.78], [0.376, 4.231, 4.553], [3.725, 3.358, 7.965], [1.16, 4.207, 7.107]], "Si": [[10.663, 4.198, 6.114], [7.986, 10.414, 8.586], [5.188, 6.606, 5.813], [5.232, 0.401, 9.561], [7.387, 4.923, 8.549], [5.456, 10.732, 1.711], [5.189, 7.849, 3.064], [8.42, 0.739, 0.738], [9.957, 9.15, 1.704], [5.047, 5.377, 1.715], [1.686, 4.503, 3.681], [4.438, 3.986, 4.502], [2.656, 7.226, 4.705]], "Ta": [[1.978, 4.504, 0.375], [1.226, 7.704, 10.379], [7.983, 5.015, 5.452], [4.704, 3.525, 9.591], [8.061, 6.366, 2.008], [8.616, 1.501, 5.677], [1.859, 3.156, 8.507], [9.539, 7.326, 7.66], [2.915, 7.027, 7.978], [0.203, 9.507, 4.923], [2.782, 10.722, 7.114]], "Ti": [[5.29, 0.972, 4.587], [9.493, 3.762, 10.732]]}}, "structure_relaxed_by_dft": {"cubic_cell_side_angstrom": 10.773, "positions_angstrom": {"N": [[0.239, 7.256, 8.782], [5.645, 2.046, 9.766], [4.4, 7.518, 4.568], [0.562, 3.744, 10.077], [9.597, 5.502, 6.383]], "O": [[2.849, 8.086, 9.701], [2.879, 3.586, 4.375], [8.942, 7.952, 1.356], [1.631, 1.359, 7.986], [8.825, 2.273, 0.828], [1.529, 3.982, 2.171], [8.431, 3.905, 9.298], [9.233, 5.205, 0.953], [5.118, 9.398, 2.555], [4.103, 4.642, 0.609], [4.085, 0.166, 5.714], [9.433, 10.66, 1.629], [4.762, 7.051, 7.332], [8.649, 0.226, 9.956], [8.097, 6.377, 8.533], [4.654, 5.101, 5.667], [8.638, 8.997, 8.203], [9.682, 0.272, 4.857], [4.91, 1.094, 2.747], [6.978, 0.675, 4.916], [8.035, 3.198, 4.839], [2.157, 6.032, 3.71], [8.218, 0.715, 7.394], [1.852, 8.558, 4.487], [1.316, 0.028, 5.79], [6.822, 6.57, 5.613], [2.885, 2.934, 10.255], [6.963, 0.308, 1.31], [4.442, 6.888, 1.939], [6.575, 5.449, 1.243], [5.224, 2.71, 5.035], [4.676, 10.625, 0.256], [2.344, 6.617, 6.228], [3.957, 0.248, 8.544], [7.135, 4.337, 7.071], [9.97, 2.698, 6.407], [10.206, 8.341, 6.118], [4.997, 4.559, 3.117], [2.575, 8.932, 7.37], [6.739, 7.45, 2.976], [10.432, 8.961, 3.226], [2.69, 5.505, 9.081], [0.441, 9.074, 0.654], [5.954, 4.971, 9.284], [6.384, 10.27, 8.937], [8.553, 5.638, 3.64], [1.407, 6.271, 0.725], [0.37, 4.208, 4.581], [3.711, 3.26, 7.934], [1.146, 4.203, 7.146]], "Si": [[10.661, 4.149, 6.144], [7.96, 10.424, 8.611], [5.221, 6.614, 5.797], [5.187, 0.425, 9.573], [7.394, 4.907, 8.556], [5.42, 10.75, 1.685], [5.182, 7.864, 3.037], [8.407, 0.719, 0.712], [9.964, 9.163, 1.715], [5.03, 5.388, 1.722], [1.695, 4.475, 3.728], [4.431, 3.995, 4.527], [2.669, 7.213, 4.719]], "Ta": [[1.959, 4.465, 0.406], [1.184, 7.723, 10.368], [7.995, 4.997, 5.46], [4.69, 3.561, 9.566], [8.07, 6.363, 2.037], [8.591, 1.486, 5.706], [1.878, 3.095, 8.485], [9.5, 7.353, 7.677], [2.99, 7.037, 7.969], [0.225, 9.525, 4.95], [2.801, 10.726, 7.057]], "Ti": [[5.273, 1.003, 4.552], [9.477, 3.74, 10.726]]}}, "run_times": ["a learned potential's quench at 7 K/ps in LAMMPS, 4 melts to a run, 4 runs (399 to 402 atoms): 2,807 to 2,983 s each on 4 vCPUs (AMD EPYC).", "a learned potential's quench of 6 small cells in LAMMPS (78 atoms): 239 s on 4 vCPUs (AMD EPYC).", "r²SCAN relaxation, 6 runs (78 to 81 atoms): 28 to 103 s each on 16 vCPUs (AMD EPYC, Intel Xeon).", "r²SCAN single point, 6 runs (78 to 81 atoms): 6 to 8 s each on 16 vCPUs (AMD EPYC, Intel Xeon).", "HSE06 single point, 6 runs (78 to 81 atoms): 15 to 23 s each on 16 vCPUs (AMD EPYC, Intel Xeon)."]}